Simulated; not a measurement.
{"formula": "Sc2MoC2", "space_group": "C2/c", "property": "plasma frequency and Fermi velocity", "method": {"name": "r²SCAN", "program": "The DFT code and BoltzTraP2 26.3.1", "known_error": "In our tests on 28 metals, its plasma frequencies missed the measured ones by 13% in the median and were mostly too high, most of all in the magnets Fe and FeSn, at 1.7 and 2.6 times the measured."}, "notes": ["BoltzTraP2 interpolated the bands from 1199 irreducible k-points. The sums over the Fermi surface are at 300 K, without spin–orbit coupling. The plasma frequency is Drude's, unscreened. All electrons are taken to have one mean free path λ, which isn't calculated. Correlations that make electrons heavier are left out."], "structure": {"cell": {"a": 5.475, "b": 9.779, "c": 5.49, "beta": 107.06}, "sites": [["Sc", "4e", 0, 0.0828, 0.25], ["Sc", "4e", 0, 0.7605, 0.25], ["Mo", "4e", 0, 0.4521, 0.25], ["C", "8f", 0.2301, 0.4173, -0.001]], "relaxed_in": "r²SCAN", "starting_structure": "a guess, made by putting other elements into another crystal's structure, and relaxing or resizing it with learned potentials"}, "values": {"plasma_frequency_eV": 2.98, "rms_fermi_velocity_1e5_m_per_s": 3.18, "resistivity_times_mean_free_path_1e-16_ohm_m2": 18.6, "lowest_plasma_frequency_eV": 2.69, "highest_plasma_frequency_eV": 3.28, "resistivity_times_mean_free_path_along_best_axis_1e-16_ohm_m2": 15.6, "resistivity_times_mean_free_path_along_worst_axis_1e-16_ohm_m2": 21.7}, "ground_state": {"method": "r²SCAN", "program": "dft", "energy_above_hull_meV_per_atom": 0, "magnetic_order": "none"}, "notes_on_the_results": {"notes": ["The plasma frequency is 3.28 eV at 6° from the normal to the bc plane, 2.94 at 6° from c and 2.69 along b, with a root mean square of 2.98. On their own k-mesh, these sums have 0.47 states per eV and atom at the Fermi level.", "The resistivity times λ is 15.6 × 10⁻¹⁶ Ω m² at 2° from the normal to the bc plane, 19.6 at 2° from c and 21.7 along b, with a harmonic mean of 18.6."]}, "run_times": {"this_property": ["r²SCAN single point with band energies, 5 runs (10 atoms, 288 k-points): from 11 s (bands at 159 k-points) to 22 s (bands at 1,199 k-points) on 16 vCPUs (AMD EPYC), summing to 77 s.", "BoltzTraP2, band interpolation and Boltzmann transport, 3 runs (10 atoms, 5 bands): from 2 s (159 irreducible k-points) to 6 s (1,199 irreducible k-points) on 4 vCPUs (Intel Xeon), summing to 11 s.", "Together these used 21 vCPU-minutes."]}}